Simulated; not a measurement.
{"formula": "Y4Si3S12", "space_group": "R3c", "property": "effective masses", "method": {"name": "r²SCAN without spin–orbit coupling or phonons, as the bare bands' conductivity masses, averaged over each edge's carriers at 300 K", "program": "The DFT code and BoltzTraP2 26.3.1", "known_error": "In our tests against HSE06 with spin–orbit coupling, r²SCAN's mean masses were 8% off for the electrons of 12 semiconductors and 13% off for the holes of nine, which were mostly too light."}, "notes": ["A carrier's mass is the harmonic mean over directions.", "The distance to the next band is the least at one k-point, among the states within 0.1 eV of the edge.", "Coordinates of k are in the reciprocal axes of the conventional cell.", "The remaining notes are on the crystal's structure and ground state.", "The gap in r²SCAN is typically 20 to 30% too narrow, by our tests."], "values": {"electron_mass_mₑ": 1.6, "electron_masses_by_direction_mₑ": {"in the ab plane": 5.7, "along c": 0.65}, "electron_density_of_states_mass_mₑ": 1.9, "effective_density_of_conduction_states_at_300_K_per_cm3": 6.7e+19, "conduction_bottom_at": "near k = (0.13, 0.01, 0)", "distance_to_the_next_conduction_band_eV": 0.39, "hole_mass_mₑ": 2.4, "hole_masses_by_direction_mₑ": {"in the ab plane": 2.4, "along c": 2.6}, "hole_density_of_states_mass_mₑ": 3.8, "effective_density_of_valence_states_at_300_K_per_cm3": 1.9e+20, "valence_top_at": "near k = (0.13, 0.01, 0)", "distance_to_the_next_valence_band_eV": 0.0}, "structure": {"cell": {"a": 18.958, "c": 7.722}, "sites": [["Y", "6a", 0, 0, 0], ["Y", "18b", 0.0073, 0.2351, 0.2192], ["Si", "18b", 0.1474, 0.4678, 0.333], ["S", "18b", 0.0655, 0.3978, 0.5332], ["S", "18b", 0.0864, 0.2036, 0.5132], ["S", "18b", 0.124, 0.0606, 0.2488], ["S", "18b", 0.1498, 0.3802, 0.1683]], "relaxed_in": "r²SCAN", "starting_structure": "a guess, made by putting other elements into another crystal's structure, and relaxing or resizing it with learned potentials"}, "ground_state": {"method": "r²SCAN", "program": "dft", "energy_above_hull_meV_per_atom": 16, "magnetic_order": "none"}, "notes_on_the_results": {"notes": ["The remaining notes are on the crystal's structure and ground state.", "The crystal lies 16 meV per atom above another structure of this formula, one built by analogy with a form of Gd₄Si₃S₁₂, in space group P2_1/c."]}, "run_times": {"this_property": ["r²SCAN single point with band energies, 5 runs (38 atoms, 3×3×3 k-mesh): from 17 s (bands at 19 k-points) to 3.3 min (bands at 320 k-points) on 16 vCPUs (AMD EPYC), summing to 10 min.", "r²SCAN single point with band energies (38 atoms, 3×3×3 k-mesh, bands at 1 k-point): 25 s on 4 vCPUs (Intel Xeon).", "BoltzTraP2, band interpolation and Boltzmann transport (38 atoms, 9 bands, 255 irreducible k-points): 4 s on 4 vCPUs (Intel Xeon).", "Together these used 2.7 vCPU-hours."]}}